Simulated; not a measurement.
{"series": "Interstitials diffusing along the coincidence interface of Al-terminated θ-CuAl2(001) with hcp Co(0001)", "what_changes": "the moving element", "about": "These values are gathered from the members' own records, and the series may have further members that aren't given here. A pair of members is compared in the methods that have both. The methods disagree on it if two put it in opposite orders, each by more than any stated margin, and it's otherwise too close to tell if one is within that margin. Signs are counted likewise. A percentage is null where the mean size is within the margin. Agreement between methods doesn't show that they're right.", "quantities": [{"quantity": "migration barrier in the easiest direction, in eV", "methods_and_checks": ["Each migration barrier counts from the lowest state in its own cell, so an interface that binds the mover can have a higher one than the crystal and still carry more. A migration barrier leaves out the cost of forming the defect. Antisites weren't sought beside a guest, while one of the host's own defects stands for any small group that was found with that atom less or more. Guests weren't tried inside the liner or cap. This sort missed its lab check, of activation energies along wires' interfaces. Differences between liners or caps were off by 0.39 eV, or 128% of their measured size. Real liners and caps are often amorphous, and ours are crystals."], "members": [{"member": "the Al interstitial"}, {"member": "the Cu interstitial"}]}, {"quantity": "segregation energy of the lowest state, in eV (negative where it's bound)", "methods_and_checks": ["Each migration barrier counts from the lowest state in its own cell, so an interface that binds the mover can have a higher one than the crystal and still carry more. A migration barrier leaves out the cost of forming the defect. Antisites weren't sought beside a guest, while one of the host's own defects stands for any small group that was found with that atom less or more. Guests weren't tried inside the liner or cap. This sort missed its lab check, of activation energies along wires' interfaces. Differences between liners or caps were off by 0.39 eV, or 128% of their measured size. Real liners and caps are often amorphous, and ours are crystals."], "members": [{"member": "the Al interstitial"}, {"member": "the Cu interstitial"}]}, {"quantity": "migration barrier in the easiest direction less the perfect crystal's, in eV", "methods_and_checks": ["Each migration barrier counts from the lowest state in its own cell, so an interface that binds the mover can have a higher one than the crystal and still carry more. A migration barrier leaves out the cost of forming the defect. Antisites weren't sought beside a guest, while one of the host's own defects stands for any small group that was found with that atom less or more. Guests weren't tried inside the liner or cap. This sort missed its lab check, of activation energies along wires' interfaces. Differences between liners or caps were off by 0.39 eV, or 128% of their measured size. Real liners and caps are often amorphous, and ours are crystals."], "members": [{"member": "the Al interstitial"}, {"member": "the Cu interstitial"}]}, {"quantity": "activation energy of that mover's dilute flux in the easiest direction less the perfect crystal's, in eV (with the segregation energy counted)", "methods_and_checks": ["Each migration barrier counts from the lowest state in its own cell, so an interface that binds the mover can have a higher one than the crystal and still carry more. A migration barrier leaves out the cost of forming the defect. Antisites weren't sought beside a guest, while one of the host's own defects stands for any small group that was found with that atom less or more. Guests weren't tried inside the liner or cap. This sort missed its lab check, of activation energies along wires' interfaces. Differences between liners or caps were off by 0.39 eV, or 128% of their measured size. Real liners and caps are often amorphous, and ours are crystals."], "members": [{"member": "the Al interstitial"}, {"member": "the Cu interstitial"}]}]}